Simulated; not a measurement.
{"formula": "PmSCl", "space_group": "P2_1/c", "property": "Bader charges", "method": {"name": "r²SCAN+rVV10, with Bader's analysis of the density", "program": "our DFT code", "known_error": "In our tests on ten compounds of lanthanides with 4f in the core, our DFT code's charge on the lanthanide was 0.03 to 0.08 e higher than VASP's, and no other element's differed by more."}, "notes": ["A Bader charge is not an oxidation state: in a salt it's usually smaller, and in an alloy it also counts how the atoms share the space.", "Our own script averages the atoms' charges, and gives any maximum of the density on a bond between two like atoms of a non-metal or metalloid to those atoms.", "The remaining notes are on the crystal's structure and ground state.", "Pm is calculated as trivalent, with its 4f electrons held in the core, so their moment and levels are left out. Its PAW file is pslibrary's, regenerated with an added f projector that was set by agreement with VASP.", "The gap in r²SCAN+rVV10 is usually too narrow, but the 4f levels that are left out, above all Pr's and Tb's, can really lie inside a wide gap, and make the real one narrower still."], "structure": {"cell": {"a": 6.762, "b": 6.857, "c": 6.926, "beta": 100.65}, "sites": [["Pm", "4e", 0.1898, 0.0439, 0.2921], ["S", "4e", 0.0635, 0.7426, 0.5116], ["Cl", "4e", 0.4334, 0.1557, 0.6708]], "relaxed_in": "r²SCAN+rVV10", "starting_structure": "a guess, made by putting other elements into another crystal's structure, and relaxing or resizing it with learned potentials"}, "values": {"mean_charges_e": {"Pm": 2.03, "S": -1.26, "Cl": -0.76}, "mean_basin_volumes_Å3": {"Pm": 18.2, "S": 29.9, "Cl": 30.7}}, "ground_state": {"method": "r²SCAN+rVV10", "program": "our DFT code", "energy_above_hull_meV_per_atom": 7, "magnetic_order_without_4f_moments": "none"}, "run_times": {"this_property": ["Our DFT code, r²SCAN+rVV10 single point with Bader charges (12 atoms, 126 k-points): 17 s on 16 vCPUs (Intel Xeon)."]}}